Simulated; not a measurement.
{"property": "segregation of a dopant, solute or vacancy to a planar fault", "host": "Cu", "host_structure": "fcc", "fault": "coherent twin boundary on (1 1 1)", "guest": "interstitial C", "series": ["Interstitials at the coherent twin boundary on (1 1 1) in fcc Cu"], "definition": "A segregation energy is that of the cell with the guest at a site, less that with it at the reference, 5.2 Å from the fault's middle. A negative one means that the fault binds the guest.", "method": "r²SCAN, with plane waves and PAW, in a fixed periodic cell of 192 sites, in which the faults lie 17 Å apart and the guest 8.8 Å from its images. The learned potential PET-MAD, which knows no charge, relaxed 12 starts, in the empty spheres near the fault and far from it. r²SCAN relaxed every atom from 3 starts, among them the potential's lowest forms, keeping each start's symmetry. The plane waves faded out smoothly about a cutoff of 450 eV, with Gaussian smearing of 0.2 eV, and energies are taken to zero width. It was relaxed on 4×4×1 k-points, and its energy is on 7×7×2. The DFT code's search for lower electronic states ran on each final structure, on the coarser mesh, and included magnetic ones. PBEsol and RPBE repeated the main sites as single points on r²SCAN's structures, at 390 and 390 eV. The structures were scaled by 0.997 for PBEsol and 1.027 for RPBE, which brings the pure host to that functional's own volume. There is no spin–orbit coupling, and no vibration or temperature. Neighbours are listed out to 3.08 Å, or to 1.22 times the nearest one's distance if that is more.", "known_errors": "These segregation energies haven't been checked against measurements. Wider or longer cells, or denser k-meshes, moved the energies of ten substitutional solutes in nonmagnetic elemental metals by 0.005 eV (5%) on average, and at most by 0.02. Larger cells weren't tried in compounds. A search with three times the starts and no symmetry changed one of 13 cases drawn at random, none of them an interstitial, by over 0.01 eV. That was Ni in TiN, by 0.06, which can leave its site in several directions. A metal's expansion is an estimate, corrected by the finer mesh's stress and a guessed stiffness, and can differ by 0.05 Å from its relaxed structure's.", "segregation_energy_on_the_lowest_site_found_in_the_fault's_own_layers_eV": {"r2SCAN": -0.107, "PBEsol": -0.103, "RPBE": -0.086}, "agreement": "The methods agree on the sign. They span 0.021, or 21% of their mean size.", "sites": [{"height_ang": -1.03, "segregation_energy_eV": {"r2SCAN": -0.107, "PBEsol": -0.103, "RPBE": -0.086}, "r2SCAN": {"neighbours_ang": "6 Cu at 1.907", "bader_charge_e": -1.01, "segregation_on_the_coarser_mesh_eV": -0.087}}, {"height_ang": -3.1, "segregation_energy_eV": {"r2SCAN": -0.01}, "r2SCAN": {"neighbours_ang": "6 Cu at 1.906", "bader_charge_e": -1.01, "segregation_on_the_coarser_mesh_eV": 0.002}}, {"height_ang": -5.17, "role": "the reference", "stands_at_eV": 0.0, "r2SCAN": {"neighbours_ang": "6 Cu at 1.906", "bader_charge_e": -1.01}}], "relaxation_volume_at_the_reference_from_the_cell's_pressure_r2SCAN_ang3": 9.6, "clean_fault_r2SCAN": {"energy_mJ_per_m2": 24.3, "expansion_along_the_normal_ang": 0.01, "volume_for_each_site_ang3": 11.43}, "perfect_crystal_r2SCAN": {"space_group": "Fm-3m (225)", "unstrained_cell_to_which_the_indices_refer": {"a_ang": 3.576, "b_ang": 3.576, "c_ang": 3.576, "alpha": 90.0, "beta": 90.0, "gamma": 90.0}, "bulk_modulus_at_fixed_shape_and_sites_GPa": 162}, "structures_r2SCAN": {"about": "The atoms are those nearest the guest, in Å from it, with z along the fault's normal.", "cell_ang": [[7.585, -4.379, 0.0], [0.0, 8.759, 0.0], [0.0, 0.0, 33.043]], "at_a_height_of_-1.03_ang": ["C 0.000 0.000 0.000", "Cu -1.336 -0.772 -1.120", "Cu 0.000 1.543 -1.120", "Cu 1.336 -0.772 -1.120", "Cu 1.338 0.772 1.120", "Cu 0.000 -1.545 1.120", "Cu -1.338 0.772 1.120", "Cu -2.546 -1.470 1.041", "Cu 2.546 -1.470 1.041", "Cu 0.000 2.940 1.041", "Cu 2.548 1.471 -1.057", "Cu 0.000 -2.942 -1.057", "Cu -2.548 1.471 -1.057", "Cu 0.000 0.000 -3.168", "Cu -1.269 -0.733 3.154", "Cu 0.000 1.466 3.154", "Cu 1.269 -0.733 3.154", "Cu 1.269 -3.668 1.039", "Cu -2.542 2.933 1.039", "Cu -1.271 3.664 -1.056", "Cu 2.538 -2.933 -1.056", "Cu 1.277 2.199 -3.146", "Cu 2.543 0.007 -3.146", "Cu -1.266 -2.206 -3.146", "Cu 1.266 -2.206 -3.146", "Cu -2.543 0.007 -3.146", "Cu -1.277 2.199 -3.146", "Cu 2.553 1.474 3.135", "Cu 0.000 -2.948 3.135", "Cu -2.553 1.474 3.135"], "at_the_reference": ["C 0.000 0.000 0.000", "Cu -1.339 0.773 -1.114", "Cu 0.000 1.546 1.115", "Cu 1.339 0.773 -1.114", "Cu -1.338 -0.773 1.115", "Cu 0.000 -1.546 -1.114", "Cu 1.338 -0.773 1.115", "Cu 0.000 2.942 -1.047", "Cu 2.548 1.471 1.049", "Cu -2.548 -1.471 -1.047", "Cu 0.000 -2.942 1.049", "Cu 2.548 -1.471 -1.047", "Cu -2.548 1.471 1.049", "Cu 0.000 0.000 3.159", "Cu 0.000 0.000 -3.160", "Cu 1.271 -3.666 -1.044", "Cu -2.539 2.934 -1.044", "Cu 2.539 -2.934 1.047", "Cu -1.271 3.666 1.047", "Cu -2.544 -0.007 -3.139", "Cu -1.266 2.206 -3.139", "Cu 1.266 2.206 -3.139", "Cu 2.544 -0.007 -3.139", "Cu -1.278 -2.199 -3.139", "Cu 1.278 -2.199 -3.139", "Cu -2.544 0.007 3.139", "Cu -1.278 2.200 3.139", "Cu 1.278 2.200 3.139", "Cu 2.544 0.007 3.139", "Cu -1.266 -2.206 3.139"]}, "run_times": ["r²SCAN relaxation of the perfect crystal, in the DFT code (1 atoms): 12 s on 8 vCPUs (AMD EPYC).", "r²SCAN relaxation of a fault, with single points of it and of the perfect crystal, in the DFT code, in which at least one calculation stopped for want of memory (16 atoms): 551 s on 16 vCPUs (AMD EPYC).", "a search of a guest's sites and forms on the learned potential PET-MAD (192 atoms): 155 s on 16 vCPUs (AMD EPYC).", "r²SCAN runs of the wide cell without a guest, in the DFT code, 2 runs (192 atoms): 56 to 359 s each on 16 vCPUs (AMD EPYC).", "r²SCAN relaxation and single point of a guest at one site, in the DFT code, 3 runs (193 atoms): 1,487 to 1,584 s each on 16 vCPUs (AMD EPYC).", "PBEsol search for the perfect crystal's volume, in the DFT code (1 atoms): 4 s on 8 vCPUs (AMD EPYC).", "PBEsol single points on r²SCAN's structures, in the DFT code, 2 runs (193 atoms): 630 to 1,026 s each on 16 vCPUs (AMD EPYC).", "RPBE search for the perfect crystal's volume, in the DFT code (1 atoms): 6 s on 8 vCPUs (AMD EPYC).", "RPBE single points on r²SCAN's structures, in the DFT code, 2 runs (193 atoms): 545 to 699 s each on 16 vCPUs (AMD EPYC)."]}